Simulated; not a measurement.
{"material": "Fm-3m HfN(100) on Pbca HfO₂(010)", "family": "metals on semiconductors and insulators", "design": {"substrate": "HfO2 Pbca", "film": "HfN", "fit": 1}, "method": "One abrupt interface between two stoichiometric slabs in vacuum, at 0 K, with the film strained to the substrate. Indices are on the axes of each space group's standard setting. Each crystal was relaxed beforehand in r²SCAN+rVV10 in VASP. The learned potential PET-MAD ranked its faces and endings, and with D3 chose the arrangement, and but for magnetic metals and some other magnets set the film's thinning and inner displacements and each slab's far face, which DFT holds as they are. r²SCAN+rVV10 in our DFT code (PAW, 480 eV, dipole correction) relaxed up to 6 Å on each side of the interface, and the same atoms of each slab alone, for up to three pairs of endings. The values are those of the pair with the highest work of separation less the cost of its two cuts, which is the potential's less what the bare slabs gain in DFT. Band edges are those of the unstrained bulk crystals in HSE06, plus any spin–orbit shift from r²SCAN in VASP, lined up by the atoms' potentials in each slab's middle, and followed to the interface along any field there.", "check_against_measurements": {"summary": "The barriers were compared with published measurements on 249 pairs, whatever face was measured and with a pair's two barriers related by its measured gap, and were 0.45 eV off for electrons and 0.53 for holes (root mean square), with the largest misses on wide gaps. Their differences between two substrates under one metal beat predicting none, though for electrons only narrowly without the gaps of over 5 eV, but those between two metals on one substrate didn't: they were 0.44 eV off against 0.38, though 70% of those measured at 0.2 eV or more had the right sign. The works were compared with those of 62 pairs, mostly from liquid drops on ceramics or glass and then raised by 28% (the median by which the solid metals' calculated surface energies exceed their liquids' measured surface tensions), and were 0.76 J/m² too high on average, most of all on nitrides, SiC and diamond, and their differences were worse than predicting none (1.04 against 0.54 J/m²). The dipole is unchecked. Where two metals' barriers were calculated to differ by 0.65 eV or more, the measured difference was typically a third of that, so a ranking of metals is the calculation's, and may not hold in real contacts. The 25 electron barriers that were calculated at 0.6 eV or less, with 1.5 eV or more for holes, were 0.5 eV too low on average. About a fifth of the library was added after this comparison: most of its magnets, ordered alloys and semimetals, every crystal of over 24 atoms, and those with Pr, Nd or a noble gas. Eleven electron barriers with those metals, seven of them Cr's, were then 0.77 eV off, or 0.43 without Cr on BN, which was 2.2 eV too low. Three more were stopped unfinished.", "properties": {"electron barrier": {"bar": "missed, with an error in a change of substrate of 0.63 eV, against a bar of 0.40 and 1.31 for predicting no change", "least_change_taken_as_resolved": "0.65 eV"}, "hole barrier": {"bar": "missed, with an error in a change of substrate of 0.80 eV, against a bar of 0.40 and 1.71 for predicting no change", "least_change_taken_as_resolved": "0.8 eV"}}, "failed": {"a barrier's change between two metals on one substrate": "an error of 0.44 eV, against a bar of 0.40 and 0.38 for predicting no change", "work of separation": "an error in a change of 1.04 J/m², against a bar of 0.45 and 0.54 for predicting no change"}}, "known_limit": "Against measurements of liquid metals on crystals with a gap, this method's works of separation did worse than predicting no change. They are those of ideal, clean faces, and can be many times the measured ones, above all on diamond, SiC and nitrides.", "warnings": ["Nothing tests how far the two crystals would react in time, or whether this interface could be grown. Other faces, endings or oxygen contents can give very different values."], "caution": "Some of these results are doubtful; see the notes after them.", "substrate": {"formula": "HfO2", "space_group": "Pbca", "lattice_lengths_A": [5.037, 9.968, 5.214], "face": "(010)", "cells_in_the_ending": 1, "outer_planes_before_relaxing": "O₂, Hf₂ at 0.9 Å, O₂ at 1.8 Å, O₂ at 2.3 Å", "on_the_relaxed_bare_face": "each element's outermost atom lies at a depth of 0.0 Å for O and 1.0 Å for Hf", "hse06_gap_eV": 6.01, "r2scan_rvv10_gap_without_spin_orbit_coupling_eV": 4.88, "spin_orbit_coupling_included": true, "bare_ionisation_energy_eV": 8.65, "bare_electron_affinity_eV": 2.64}, "film": {"formula": "HfN", "space_group": "Fm-3m", "lattice_lengths_A": [4.514, 4.514, 4.514], "face": "(100)", "cells_in_the_ending": 1, "outer_planes_before_relaxing": "HfN, HfN at 2.3 Å", "on_the_relaxed_bare_face": "each element's outermost atom lies at a depth of 0.0 Å for N and 0.1 Å for Hf", "note": "The lattice lengths are the unstrained crystal's, and the bare levels the strained film's.", "bare_work_function_eV": 2.19}, "fit": "5 cells of HfN(100) on 2 of HfO₂(010), with [031] along [10-1], in 52.5 Å² and 156 atoms; the film is strained by +3.3% and −0.2% in the plane and −0.3% along its normal", "values": {"electron_barrier_eV": 1.14, "hole_barrier_eV": 4.87, "work_of_separation_J_per_m2": 2.28, "shortest_distance_across_A": 2.06, "interface_dipole_eV": -1.59}, "standard_errors": {}, "definitions": {"electron_barrier_eV": "The substrate's conduction edge less the Fermi level.", "hole_barrier_eV": "The Fermi level less the substrate's valence edge.", "work_of_separation_J_per_m2": "The energy to part the interface into two relaxed slabs, with the film still strained.", "shortest_distance_across_A": "The shortest distance between an atom of the substrate and one of the film.", "interface_dipole_eV": "How far joining raises the film's levels against the substrate's, from where a common vacuum level puts them."}, "search": ["the learned potential PET-MAD, with D3's dispersion, relaxed 32 placings, and has a work of separation of 2.27 J/m² for this one", "HfO₂ ends, before relaxing and in one cell of its face, in O₂, Hf₂ at 0.9 Å, O₂ at 1.8 Å, O₂ at 2.3 Å", "HfN ends, before relaxing and in one cell of its face, in HfN, HfN at 2.3 Å"], "other_endings": [], "bonding": "shortest distance across 2.06 Å (Hf–O, the film's atom first); contacts within 1.17 times their covalent radii and 0.7 Å of both atoms' shortest: Hf–O 7.6 per nm² at 2.06–2.16 Å, N–Hf 1.9 per nm² at 2.36 Å, Hf–Hf 1.9 per nm² at 3.31 Å", "structure": {"cell_A": [[5.037, 5.214, 0.0], [-5.037, 5.214, 0.0], [0.0, 0.0, 46.08]], "symbols": "O O Hf Hf O O O O Hf Hf O O O O Hf Hf O O O O Hf Hf O O O O Hf Hf O O O O Hf Hf O O O O Hf Hf O O O O Hf Hf O O O O Hf Hf O O O O Hf Hf O O O O Hf Hf O O O O Hf Hf O O O O Hf Hf O O O O Hf Hf O O O O Hf Hf O O O O Hf Hf O O Hf N Hf N Hf N Hf N Hf N Hf N Hf N Hf N Hf N Hf N Hf N Hf N Hf N Hf N Hf N Hf N Hf N Hf N Hf N Hf N Hf N Hf N Hf N Hf N Hf N Hf N Hf N Hf N Hf N Hf N", "substrate_atoms": 96, "positions_from_the_learned_potential_A": [[-0.46, 9.62, 6.62], [2.06, 3.42, 6.62], [-1.35, 8.16, 7.62], [1.17, 4.88, 7.62], [-2.55, 6.41, 8.43], [-0.03, 1.41, 8.43], [2.56, 3.92, 9.04], [0.04, 9.11, 9.04], [1.27, 2.38, 9.88], [-1.25, 5.45, 9.88], [0.63, 0.66, 10.82], [-1.88, 7.16, 10.82], [3.17, 4.57, 11.64], [0.65, 3.25, 11.64], [-1.23, 8.0, 12.58], [1.29, 5.03, 12.58], [-0.01, 6.46, 13.49], [-2.53, 6.58, 13.49], [0.01, 3.97, 13.96], [2.53, 3.85, 13.96], [1.23, 2.42, 14.88], [-1.29, 5.4, 14.88], [-3.18, 5.86, 15.81], [-0.66, 7.18, 15.81], [4.37, 4.57, 16.63], [1.86, 3.25, 16.63], [-1.29, 8.0, 17.56], [1.23, 5.03, 17.56], [-2.51, 6.46, 18.48], [0.01, 1.36, 18.48], [2.51, 3.97, 18.95], [-0.01, 9.06, 18.95], [1.29, 2.42, 19.86], [-1.23, 5.4, 19.86], [0.59, 0.7, 20.88], [-1.94, 7.13, 20.94], [3.17, 4.54, 21.68], [0.64, 3.28, 21.66], [-1.19, 7.98, 22.6], [1.32, 5.03, 22.53], [0.11, 6.53, 23.52], [-2.5, 6.46, 23.79], [0.09, 3.97, 24.07], [2.6, 3.79, 24.1], [1.2, 2.44, 24.9], [-1.19, 5.35, 24.92], [-2.03, 4.14, 26.17], [-0.39, 6.96, 25.96], [-0.46, 4.41, 6.62], [-2.98, 3.42, 6.62], [-1.35, 2.94, 7.62], [-3.86, 4.88, 7.62], [2.49, 6.41, 8.43], [-0.03, 6.62, 8.43], [-2.48, 3.92, 9.04], [0.04, 3.9, 9.04], [1.27, 7.59, 9.88], [3.79, 5.45, 9.88], [0.63, 5.87, 10.82], [3.15, 7.16, 10.82], [-1.86, 4.57, 11.64], [0.65, 8.46, 11.64], [-1.23, 2.79, 12.58], [-3.75, 5.03, 12.58], [-0.01, 1.24, 13.49], [2.51, 6.58, 13.49], [0.01, 9.19, 13.96], [-2.51, 3.85, 13.96], [1.23, 7.64, 14.88], [3.75, 5.4, 14.88], [1.86, 5.86, 15.81], [-0.66, 1.96, 15.81], [-0.66, 4.57, 16.63], [1.86, 8.47, 16.63], [-1.29, 2.79, 17.56], [-3.81, 5.03, 17.56], [2.53, 6.46, 18.48], [0.01, 6.58, 18.48], [-2.53, 3.97, 18.95], [-0.01, 3.85, 18.95], [1.29, 7.64, 19.86], [3.81, 5.4, 19.86], [0.62, 5.89, 20.87], [3.11, 7.13, 20.86], [-1.88, 4.57, 21.61], [0.6, 8.51, 21.62], [-1.21, 2.77, 22.5], [-3.72, 5.02, 22.55], [-0.01, 1.32, 23.54], [2.57, 6.48, 23.54], [0.08, 9.17, 24.02], [-2.49, 3.77, 23.79], [1.36, 7.63, 24.87], [3.83, 5.39, 24.83], [2.46, 6.36, 26.04], [0.38, 0.71, 25.97], [1.39, 8.4, 39.28], [-4.65, 5.27, 39.46], [-4.66, 5.27, 37.13], [1.39, 8.4, 37.16], [1.39, 8.4, 34.89], [-4.66, 5.27, 34.89], [-4.66, 5.27, 32.63], [1.39, 8.4, 32.66], [1.37, 8.4, 30.4], [-4.65, 5.27, 30.32], [-4.64, 5.36, 28.06], [1.35, 8.39, 28.17], [-0.62, 2.14, 39.28], [-1.63, 4.23, 39.46], [-1.63, 4.23, 37.13], [-0.63, 2.14, 37.16], [-0.63, 2.14, 34.89], [-1.63, 4.23, 34.89], [-1.64, 4.23, 32.65], [-0.63, 2.14, 32.68], [-0.62, 2.14, 30.43], [-1.65, 4.23, 30.38], [-1.64, 4.17, 28.15], [-0.64, 2.16, 28.24], [0.38, 5.27, 39.28], [-0.62, 7.36, 39.46], [-0.63, 7.36, 37.13], [0.38, 5.27, 37.16], [0.38, 5.27, 34.89], [-0.63, 7.36, 34.89], [-0.63, 7.36, 32.63], [0.38, 5.27, 32.67], [0.38, 5.25, 30.42], [-0.62, 7.35, 30.32], [-0.63, 7.34, 28.07], [0.38, 5.24, 28.18], [3.41, 4.23, 39.28], [2.4, 6.31, 39.46], [2.4, 6.32, 37.13], [3.4, 4.23, 37.16], [3.4, 4.23, 34.89], [2.39, 6.32, 34.89], [2.39, 6.31, 32.64], [3.4, 4.23, 32.65], [3.41, 4.23, 30.38], [2.39, 6.32, 30.37], [2.39, 6.29, 28.15], [3.43, 4.24, 28.06], [-2.64, 6.31, 39.28], [1.39, 3.19, 39.46], [1.39, 3.19, 37.13], [-2.64, 6.31, 37.16], [-2.64, 6.32, 34.89], [1.39, 3.19, 34.89], [1.39, 3.19, 32.64], [-2.64, 6.31, 32.67], [-2.65, 6.33, 30.41], [1.39, 3.18, 30.35], [1.4, 3.22, 28.13], [-2.63, 6.32, 28.21]], "relaxed_positions_A": [[-0.46, 9.62, 6.62], [2.06, 3.42, 6.62], [-1.35, 8.16, 7.62], [1.17, 4.88, 7.62], [-2.55, 6.41, 8.43], [-0.03, 1.41, 8.43], [2.56, 3.92, 9.04], [0.04, 9.11, 9.04], [1.27, 2.38, 9.88], [-1.25, 5.45, 9.88], [0.63, 0.66, 10.82], [-1.88, 7.16, 10.82], [3.17, 4.57, 11.64], [0.65, 3.25, 11.64], [-1.23, 8.0, 12.58], [1.29, 5.03, 12.58], [-0.01, 6.46, 13.49], [-2.53, 6.58, 13.49], [0.01, 3.97, 13.96], [2.53, 3.85, 13.96], [1.23, 2.42, 14.88], [-1.29, 5.4, 14.88], [-3.18, 5.86, 15.81], [-0.66, 7.18, 15.81], [4.37, 4.57, 16.63], [1.86, 3.25, 16.63], [-1.29, 8.0, 17.56], [1.23, 5.03, 17.56], [-2.51, 6.46, 18.48], [0.01, 1.36, 18.48], [2.51, 3.97, 18.95], [-0.01, 9.06, 18.95], [1.29, 2.42, 19.86], [-1.23, 5.4, 19.86], [0.64, 0.66, 20.84], [-1.89, 7.12, 20.89], [3.19, 4.49, 21.56], [0.63, 3.25, 21.61], [-1.12, 8.0, 22.58], [1.32, 5.03, 22.48], [0.03, 6.44, 23.27], [-2.45, 6.46, 23.85], [0.06, 3.98, 24.02], [2.58, 3.81, 24.0], [1.22, 2.51, 24.84], [-0.87, 5.62, 24.91], [-2.12, 4.62, 26.09], [-0.38, 7.33, 25.9], [-0.46, 4.41, 6.62], [-2.98, 3.42, 6.62], [-1.35, 2.94, 7.62], [-3.86, 4.88, 7.62], [2.49, 6.41, 8.43], [-0.03, 6.62, 8.43], [-2.48, 3.92, 9.04], [0.04, 3.9, 9.04], [1.27, 7.59, 9.88], [3.79, 5.45, 9.88], [0.63, 5.87, 10.82], [3.15, 7.16, 10.82], [-1.86, 4.57, 11.64], [0.65, 8.46, 11.64], [-1.23, 2.79, 12.58], [-3.75, 5.03, 12.58], [-0.01, 1.24, 13.49], [2.51, 6.58, 13.49], [0.01, 9.19, 13.96], [-2.51, 3.85, 13.96], [1.23, 7.64, 14.88], [3.75, 5.4, 14.88], [1.86, 5.86, 15.81], [-0.66, 1.96, 15.81], [-0.66, 4.57, 16.63], [1.86, 8.47, 16.63], [-1.29, 2.79, 17.56], [-3.81, 5.03, 17.56], [2.53, 6.46, 18.48], [0.01, 6.58, 18.48], [-2.53, 3.97, 18.95], [-0.01, 3.85, 18.95], [1.29, 7.64, 19.86], [3.81, 5.4, 19.86], [0.69, 5.85, 20.74], [3.16, 7.18, 20.77], [-1.86, 4.58, 21.61], [0.65, 8.51, 21.6], [-1.27, 2.76, 22.52], [-3.68, 5.03, 22.59], [0.01, 1.38, 23.53], [2.64, 6.36, 23.3], [0.04, 9.28, 24.0], [-2.55, 3.69, 23.82], [1.4, 8.51, 25.54], [3.66, 5.5, 24.78], [2.46, 6.8, 25.9], [0.31, 0.73, 25.92], [1.31, 8.72, 39.17], [-4.74, 5.6, 39.36], [-4.74, 5.6, 37.02], [1.3, 8.72, 37.05], [1.3, 8.73, 34.78], [-4.74, 5.6, 34.78], [-4.74, 5.62, 32.51], [1.3, 8.73, 32.55], [1.28, 8.71, 30.28], [-4.73, 5.59, 30.24], [-4.74, 5.69, 28.0], [1.27, 8.7, 27.89], [-0.71, 2.47, 39.17], [-1.72, 4.55, 39.36], [-1.72, 4.55, 37.02], [-0.71, 2.47, 37.05], [-0.71, 2.47, 34.78], [-1.72, 4.56, 34.78], [-1.7, 4.54, 32.51], [-0.73, 2.46, 32.59], [-0.68, 2.47, 30.33], [-1.74, 4.55, 30.28], [-1.69, 4.52, 28.1], [-0.72, 2.48, 28.12], [0.3, 5.6, 39.17], [-0.71, 7.68, 39.36], [-0.71, 7.68, 37.02], [0.3, 5.6, 37.05], [0.3, 5.6, 34.78], [-0.71, 7.68, 34.78], [-0.72, 7.69, 32.5], [0.29, 5.62, 32.59], [0.3, 5.55, 30.33], [-0.71, 7.68, 30.21], [-0.76, 7.65, 27.99], [0.28, 5.58, 28.08], [3.32, 4.55, 39.17], [2.31, 6.64, 39.36], [2.31, 6.64, 37.02], [3.32, 4.55, 37.05], [3.32, 4.56, 34.78], [2.31, 6.64, 34.78], [2.3, 6.62, 32.5], [3.33, 4.56, 32.57], [3.3, 4.57, 30.3], [2.31, 6.65, 30.25], [2.32, 6.59, 28.04], [3.33, 4.56, 27.99], [-2.72, 6.64, 39.17], [1.31, 3.51, 39.36], [1.3, 3.51, 37.02], [-2.72, 6.64, 37.05], [-2.73, 6.64, 34.78], [1.3, 3.51, 34.78], [1.31, 3.52, 32.51], [-2.72, 6.62, 32.58], [-2.73, 6.7, 30.32], [1.31, 3.51, 30.22], [1.29, 3.55, 27.98], [-2.72, 6.65, 28.11]], "largest_force_eV_per_A": 0.04}, "notes_on_the_results": {"warnings": ["The joined cell has rearranged, moving an atom of O in HfO₂ by 1.7 Å, and another search could end elsewhere."]}, "run_times": ["structure search with the learned potential PET-MAD and D3 (156 atoms): 259 s on 16 vCPUs (AMD EPYC).", "r²SCAN+rVV10 potentials and edges of a bulk crystal in our DFT code (24 atoms): 12 s on 16 vCPUs (Intel Xeon).", "HSE06 band edges of a bulk crystal in our DFT code (24 atoms): 25 s on 60 vCPUs (AMD EPYC).", "r²SCAN+rVV10 relaxation of a slab in our DFT code, 3 runs (60 to 156 atoms): 50 to 1,053 s each on 16 vCPUs (Intel Xeon).", "r²SCAN+rVV10 single point of a slab in our DFT code (156 atoms): 508 s on 60 vCPUs (Intel Xeon).", "r²SCAN+rVV10 single point of a slab in our DFT code, 2 runs (60 to 96 atoms): 114 to 176 s each on 16 vCPUs (AMD EPYC, Intel Xeon)."]}